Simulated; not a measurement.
{"formula": "RaCl2·2H2O", "space_group": "P2_1/c", "property": "orbital make-up of the electronic states", "method": {"name": "r²SCAN, with Löwdin's projections of the states", "program": "our DFT code", "known_error": "In our tests on 61 crystals, our DFT code and VASP agreed within 0.05 eV on a centre and 1 point on a share nine times in ten, but another choice of orbitals often changes a share by 10 to 60% of itself, and typically moves a centre by 0.1 eV, or by 0.3 for an early metal's d and 0.7 for a metal's p."}, "notes": ["Our DFT code projects the states on free atoms' orbitals, made orthogonal by Löwdin's method, and our own script averages over energy, so counts and shares are approximate.", "A shell's centre is the mean energy of the middle 80% of its filled states, over all its element's atoms, and its marks are the means around their 10% and 90% points. Its count includes its share of the bonds, so a formally empty shell has one too.", "What a shell has below the lowest energy that is counted, as in the 2s bands of N, O and F, is left out, so its count can be short.", "Energies are from the valence-band top, and states are counted down to −12 eV. A shell may have gaps between its marks, so its centre is a mean and needn't be a level. Weight in a distant band can pull a mark far out, and the centre too.", "The shares of the highest filled and the lowest empty state are means over any states that are degenerate with them. Those within 0.3 eV can differ, since a flatter band nearby can outweigh that state.", "The empty d shell of Ra is projected on for the shares, and not for the counts.", "The d shell of Ra is wide enough to take in part of the neighbours' states, so its weight in the filled states can be too high.", "The values leave out spin–orbit coupling.", "The remaining notes are on the crystal's structure and ground state.", "Nearly all the compounds of Ra from which the hull is built are copies of like elements' compounds, so a missing competing phase is likelier than usual.", "The gap in r²SCAN is typically 20 to 30% too narrow, by our tests."], "caution": "Some of these results are doubtful; see the notes after them.", "values": {"filled_shells": {"O 2p": {"electrons_per_atom": 5.1, "centre_eV": -3.72, "lower_mark_eV": -7.1, "upper_mark_eV": -1.2}, "H 1s": {"electrons_per_atom": 0.4, "centre_eV": -6.45, "lower_mark_eV": -7.2, "upper_mark_eV": -3.2}, "Cl 3p": {"electrons_per_atom": 5.7, "centre_eV": -0.58, "lower_mark_eV": -1.3, "upper_mark_eV": -0.2}}, "shares_within_0.3_eV_of_the_valence_band_top_percent": {"Cl 3p": 92, "O 2p": 5, "Ra 6d": 1, "the rest": 2}, "shares_within_0.3_eV_of_the_conduction_band_bottom_percent": {"H 1s": 17, "O 2p": 2, "Cl 3p": 2, "Ra 6d": 1, "the rest": 79}, "shares_of_the_highest_filled_state_percent": {"Cl 3p": 93, "O 2p": 4, "the rest": 2}, "shares_of_the_lowest_empty_state_percent": {"H 1s": 16, "O 2p": 1, "the rest": 82}}, "structure": {"cell": {"a": 6.863, "b": 11.072, "c": 9.882, "beta": 132.57}, "sites": [["Ra", "4e", 0.1028, 0.2132, 0.1484], ["O", "4e", 0.3124, 0.1459, 0.516], ["O", "4e", 0.4448, 0.6383, 0.5614], ["H", "4e", 0.2496, 0.0638, 0.5006], ["H", "4e", 0.4378, 0.6229, 0.4606], ["H", "4e", 0.511, 0.0606, 0.8765], ["H", "4e", 0.5052, 0.1362, 0.6055], ["Cl", "4e", 0.0804, 0.5813, 0.7136], ["Cl", "4e", 0.3375, 0.6029, 0.2033]], "relaxed_in": "r²SCAN", "starting_structure": "a guess, made by putting other elements into another crystal's structure, with its cell estimated from like compounds, by learned potentials and a fit to DFT's volumes"}, "ground_state": {"method": "r²SCAN", "program": "our DFT code", "energy_above_hull_meV_per_atom": 0, "magnetic_order": "none"}, "notes_on_the_results": {"notes": ["The rest of the states lies in shells that aren't named, such as most elements' outer s, or in no orbital, as between the atoms. At the conduction-band bottom it is so large that the named shells are a poor description. Most metals' empty p shells aren't projected on, so their neighbours' counts and shares take in part of that weight."]}, "run_times": {"this_property": ["Our DFT code, r²SCAN single point with density of states, 2 runs (36 atoms, 48 k-points, 320-point k-mesh for the density of states): 67 s to 3.1 min each on 16 vCPUs.", "Of these, the runs added for the analysis of the shells (methods run: r²SCAN) used 18 vCPU-minutes.", "Of these, the runs added for the analysis of the band edges (methods run: r²SCAN) used 50 vCPU-minutes.", "A calculation may also rest on runs that weren't added for it."]}}